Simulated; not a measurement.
{"property": "local vibrational modes of a defect", "host": "silicon", "formula": "Si", "defect": "O on a site of Si", "symbol": "O_Si", "charge": "+1", "space_group_of_the_host": "Fd-3m", "series": ["Local modes of an atom on a site of Si in silicon", "Local modes of O_Si in silicon, by charge", "Local modes of O_Si(+1) across hosts"], "method": "Every value is calculated by DFT, and not measured, in the plane-wave PAW program VASP 6.6.1, and is in the meta-GGA r²SCAN unless it's under another method's name. The cell has 216 sites, on the lattice of r²SCAN in our DFT code, with one mean-value k-point, a cutoff of 500 eV and the PAW files O_GW_new and Si. Its charge has a uniform background, and its forces no correction for that. Each run began with a rough one in PBEsol, from neutral atoms, whose mismatch in charge can set off a BRMIX warning there. The form and spin that it starts from were the lowest at this charge in HSE06, in a search of many sites, shapes and spins in our DFT code, in which this charge is stable for some Fermi levels. That leaves out states whose carrier spreads into the host's bands. Such a search misses a lower form in about 4% of cases. r²SCAN relaxed that start, and moved the light atom (O#1) by ±0.02 Å along three axes. The other force constants began as the perfect supercell's in r²SCAN, with guessed springs for new bonds. Those that a local mode needs were then calculated, by further moves along it, until at least 95% of it lay along calculated moves. That analysis is by our own code. To compare methods, r²SCAN, the screened hybrid HSE06 and the GGAs PBEsol and RPBE were each set to relax the defect in a cell of 64 sites with one k-point, and to move it there along the highest of those modes, up to three (only the highest of a degenerate set), allowing for a small change in their shape. All keep that one lattice. Each method's own would change its values. There is no dispersion term, spin–orbit coupling, temperature or zero-point expansion of the lattice.", "lab_check": "For modes of heavier atoms, r²SCAN passed a check against 45 measured lines in semiconductors, with none in an oxide. It found no mode for one. Its harmonic values of the rest were 2.0% off on average and 9% at worst, and its changes between defects in one host were 8% off, with the right sign in 269 of the 270 that were over 3%. HSE06 was about 2% off, and PBEsol and RPBE 3 to 4% too low. Over both H and heavier atoms, 45 isotope shifts were 4.6% off. Most of the measured lines were read in abstracts, reviews and tables, and no mode in a gap of the host's bands was among them.", "known_error": "In four defects in silicon, a 2×2×2 k-mesh changed the local modes in this cell by at most 1.3%. But it changed the two of H beside Pt by 6% and 25%, and H beside Ag didn't converge on it, so a defect with a deep level and a soft bond can be much further off. Harder PAW files at 950 eV changed 115 defects' modes by 0.5% on average and 7% at most. Moving every atom changed three defects' by at most 0.2%. A mode near a band's edge can count as local in one cell and not in another, and one can be missed if it's weakly localised, above all in a gap, or if it lies mostly on a displaced neighbour. Under 1,000 cm⁻¹ HSE06's values, which come from its forces, are now and then rough. ", "definitions": "A local mode here lies outside the perfect crystal's phonon bands (over 1% above their top, or in a gap and 2.5% clear of them), and has at least 30% of its kinetic energy on the light atoms and their neighbours. The defect's other atoms may have modes of their own, which are given apart, and only where they were calculated and lie over 2% above the bands. The point group is that of the atoms within about 3 Å of the defect, to 0.05 Å. Modes that it makes degenerate are given as one, at their mean, since the cell's shape and its k-points can split them, and can lower the point group too. Wavenumbers are harmonic unless they're called anharmonic, and are for each element's commonest isotope. Whether a mode shows in infrared absorption or Raman scattering isn't calculated. A light atom's force constants and own wavenumbers are with every other atom held, along its three principal axes, and aren't lines of a spectrum. Its quartiles are those of the wavenumbers among which its kinetic energy along that axis is shared once all atoms move. Inside the host's bands these are rough, since they rest mostly on the perfect crystal's force constants, and are no sharp lines. A small v is a vacancy.", "notes": ["In the search this charge was stable over less than 0.15 eV of Fermi levels in HSE06 and not stable in r²SCAN, so it may not occur in equilibrium."], "structure_in_r²SCAN": {"shape": "One O lies 0.85 Å from a 4-fold site of Si, with 2 Si at 1.71 Å.", "point_group": "C2v", "atoms_Å": {"O#1": "0.000 0.000 0.000", "Si#2": "1.136 1.133 0.579", "Si#3": "-1.134 -1.137 0.577"}, "largest_force_left_eV/Å": 0.004}, "electrons_in_r²SCAN": {"net_spin_μB": 1, "least_gap_within_one_spin_at_the_k_point_eV": 0.4, "energies_of_other_net_spins_above_it_unrelaxed_with_64_sites_and_one_k_point_eV": {"3 μB": 0.77}}, "top_of_the_host's_phonon_bands_in_r²SCAN": "519 cm⁻¹, from the force constants of a perfect cell of 216 sites.", "local_modes": [{"r²SCAN_wavenumber_cm⁻¹": 798, "degeneracy": 1, "lies": "54% above the host's phonon bands", "motion": "O#1 moves to and fro between Si#3 and Si#2, lengthening one distance as it shortens the other: an asymmetric stretch.", "shares_of_its_kinetic_energy": {"O#1": 0.77, "Si#3": 0.12, "Si#2": 0.11}, "moves_for_a_longest_of_1": {"O#1": "0.71 0.71 0.00", "Si#2": "-0.19 -0.19 -0.10", "Si#3": "-0.20 -0.20 0.10"}, "changes_of_bonds_with_those_moves": {"O#1–Si#3": 1.24, "O#1–Si#2": -1.23}, "direction_of_O#1's_move": "0° from a ⟨110⟩ direction", "isotopes_in_r²SCAN": [{"change": "¹⁸O in place of ¹⁶O at O#1", "wavenumber_cm⁻¹": 763, "shift_cm⁻¹": -34.7}], "by_method_with_64_sites_and_one_k_point_cm⁻¹": {"r²SCAN": 778, "HSE06": 781, "PBEsol": 746, "RPBE": 713}, "methods'_range_as_%_of_their_mean": 9.0}, {"r²SCAN_wavenumber_cm⁻¹": 548, "degeneracy": 1, "lies": "6% above the host's phonon bands", "shares_of_its_kinetic_energy": {"Si#2": 0.37, "Si#3": 0.37, "O#1": 0.14}, "moves_for_a_longest_of_1": {"O#1": "-0.01 -0.01 -0.82", "Si#2": "0.64 0.64 0.41", "Si#3": "-0.65 -0.65 0.39"}, "changes_of_bonds_with_those_moves": {"O#1–Si#3": 1.26, "O#1–Si#2": 1.29}, "isotopes_in_r²SCAN": [{"change": "¹⁸O in place of ¹⁶O at O#1", "wavenumber_cm⁻¹": 544, "shift_cm⁻¹": -4.3}], "by_method_with_64_sites_and_one_k_point_cm⁻¹": {"r²SCAN": 549, "HSE06": 559, "PBEsol": 535, "RPBE": 527}, "methods'_range_as_%_of_their_mean": 5.9}], "light_atoms_in_r²SCAN": [{"atom": "O#1", "neighbours_Å": {"Si#3": 1.706, "Si#2": 1.706}, "angle_between_them_°": 140, "principal_axes": [{"axis": "-0.71 -0.71 0.00", "force_constant_eV/Å²": 29.4, "own_wavenumber_cm⁻¹": 708, "quartiles_cm⁻¹": [800, 800, 800]}, {"axis": "0.00 0.00 1.00", "force_constant_eV/Å²": 6.19, "own_wavenumber_cm⁻¹": 324, "quartiles_cm⁻¹": [190, 260, 360]}, {"axis": "-0.71 0.71 0.00", "force_constant_eV/Å²": 2.97, "own_wavenumber_cm⁻¹": 225, "quartiles_cm⁻¹": [150, 220, 250]}]}], "bonds_by_method_with_64_sites_and_one_k_point_Å": {"mean from O#1 to Si#3 and Si#2": {"r²SCAN": 1.712, "HSE06": 1.71, "PBEsol": 1.725, "RPBE": 1.739}}, "host_crystal": {"primitive_cell_Å": ["0.0000 2.7221 -2.7221", "-2.7221 -2.7221 0.0000", "0.0000 2.7221 2.7221"], "supercell_matrices": {"216 sites": [[-3, -6, -3], [-3, 0, 3], [-3, 0, -3]], "64 sites": [[-2, -4, -2], [-2, 0, 2], [-2, 0, -2]]}}, "run_times": ["r²SCAN relaxation, force constants and local modes, in VASP, in the main cell (216 atoms): 11,090 s on 32 vCPUs (AMD EPYC).", "r²SCAN relaxation and displacements, in VASP, in the small cell (64 atoms): 655 s on 16 vCPUs (Intel Xeon).", "HSE06 relaxation and displacements, in VASP, in the small cell (64 atoms): 751 s on 32 vCPUs (AMD EPYC).", "PBEsol relaxation and displacements, in VASP, in the small cell (64 atoms): 224 s on 16 vCPUs (AMD EPYC).", "RPBE relaxation and displacements, in VASP, in the small cell (64 atoms): 415 s on 16 vCPUs (AMD EPYC).", "r²SCAN single point at another spin, in VASP, in the small cell (64 atoms): 96 s on 16 vCPUs (Intel Xeon)."]}